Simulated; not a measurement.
{"series": "Core-level shifts of O in bulk 2H-WSe₂", "what_changes": "its site, its partner and the charge", "about": "These values are gathered from the members' own records, and the series may have further members that aren't given here. A pair of members is compared in the methods that have both. The methods disagree on it if two put it in opposite orders, each by more than any stated margin, and it's otherwise too close to tell if one is within that margin. Signs are counted likewise. A percentage is null where the mean size is within the margin. Agreement between methods doesn't show that they're right.", "quantities": [{"quantity": "its O 1s shift, against the line of O_Se(0) in the same crystal, in eV", "methods_and_checks": ["Each is a ΔSCF shift in VASP, with a whole core hole, on r²SCAN's structure in a cell of 120 sites, and is positive for a higher binding energy. A small v is a vacancy. This method missed its lab check: r²SCAN's shifts of hosts' atoms were a mean 56% off those measured for the same bonds at surfaces, at interfaces and in films, mostly too large at charged defects and too small at neutral ones, and its shifts of guests were 89% off. That of Si–H in silicon had the wrong sign, and no metal's line was checked."], "members": [{"member": "Cl_Se–O_Se(+1)", "note": "The O has 3 W at 2.06 to 2.07 Å.", "r²SCAN": 0.6, "HSE06": 0.61, "PBEsol": 0.57}, {"member": "N_Se–O_Se(-1)", "note": "The O has 3 W at 2.09 Å and 1 N at 2.40 Å.", "r²SCAN": -0.75, "HSE06": -0.75, "PBEsol": -0.73}, {"member": "Nb_W–O_Se(-1)", "note": "The O has 2 W at 2.06 Å and 1 Nb at 2.11 Å.", "r²SCAN": -0.66, "HSE06": -0.67, "PBEsol": -0.64}, {"member": "O_Se–H_i(+1)", "note": "The O has 1 H at 0.97 Å and 3 W at 2.19 Å.", "r²SCAN": 2.93, "HSE06": 2.99, "PBEsol": 2.76}, {"member": "O_Se–H_i(-1)", "note": "The O has 1 H at 1.00 Å and 3 W at 2.21 Å.", "r²SCAN": 1.06, "HSE06": 1.05, "PBEsol": 0.96}, {"member": "O_Se–O_Se(0)", "note": "The O has 3 W at 2.07 Å and 1 O at 2.35 Å.", "r²SCAN": -0.03, "HSE06": -0.02, "PBEsol": -0.04}, {"member": "O_Se–P_Se(-1)", "note": "The O has 3 W at 2.07 to 2.08 Å.", "r²SCAN": -0.48, "HSE06": -0.49, "PBEsol": -0.46}, {"member": "O_Se–Ta_W(-1)", "note": "The O has 2 W at 2.07 Å and 1 Ta at 2.08 Å.", "r²SCAN": -0.56, "HSE06": -0.58, "PBEsol": -0.55}, {"member": "O_Se–v_Se(0)", "note": "The O has 3 W at 2.05 Å.", "r²SCAN": -0.02, "HSE06": -0.01, "PBEsol": -0.01}, {"member": "O_Se–v_W(-2)", "note": "The O has 2 W at 1.95 to 1.97 Å. In the search for starts, another spin was too close to this closed shell to tell which is lower. With the hole the lowest empty level lies only 0.14 eV in PBEsol above the highest filled one, at this k-point. So some charge may have fallen towards that hole, or another final state may lie close by, and this shift is less sure.", "r²SCAN": -1.74, "HSE06": -1.81, "PBEsol": -1.74}], "agreement": {"margin": 0.1, "all methods": {"on_each_member's_sign": {"agree": 8, "disagree": 0, "too_close_to_tell": 2}, "on_each_pair's_order": {"agree": 41, "disagree": 0, "too_close_to_tell": 4}}, "HSE06 against r²SCAN": {"on_each_member's_sign": {"agree": 8, "disagree": 0, "too_close_to_tell": 2}, "on_each_pair's_order": {"agree": 41, "disagree": 0, "too_close_to_tell": 4}, "mean_difference": -0.003, "mean_absolute_difference_as_percent_of_the_mean_size": 2.4, "mean_absolute_difference_in_changes_between_members_as_percent_of_their_mean_size": 2.5}, "PBEsol against r²SCAN": {"on_each_member's_sign": {"agree": 8, "disagree": 0, "too_close_to_tell": 2}, "on_each_pair's_order": {"agree": 41, "disagree": 0, "too_close_to_tell": 4}, "mean_difference": -0.023, "mean_absolute_difference_as_percent_of_the_mean_size": 4.4, "mean_absolute_difference_in_changes_between_members_as_percent_of_their_mean_size": 4.6}}}]}